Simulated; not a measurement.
{"material": "amorphous As₁₄Ge₆Te₈₀", "family": "chalcogenide glasses", "design": {"Ge": 6, "As": 14, "Sb": 0, "Si": 0, "Ga": 0, "chalcogens": {"Te": 100}}, "nominal_atomic_percent": {"As": 14, "Ge": 6, "Te": 80.0}, "method": "One small cell of this glass, which a learned potential quenched from the melt. r²SCAN-D3 in the DFT code relaxed the atoms without spin, in a cell whose volume the potential had set, and HSE06 was run on the result. A gap lies between a cell's highest filled and lowest empty levels at Γ. The gap without tail states leaves about four orbitals per hundred atoms out of each band. The formation energy is from the elements' crystals, with no correction. The quench is many orders of magnitude faster than any real melt's, and the glass has no hydrogen or pores, so a deposited film may be denser or lighter. This composition may crystallise or unmix when it is really melted. In tests r²SCAN-D3 lowered the potential's resting cells by 20 to 75 meV/atom, so the potential's structures are approximate.", "check_against_measurements": "None of these values has been checked against measurements.", "atoms_in_the_cell": {"As": 12, "Ge": 5, "Te": 66}, "shows_crystalline_order": false, "formation_energy_ev_per_atom": 0.107, "r2scan_gap_ev": 0.519, "r2scan_gap_without_tail_states_ev": 0.887, "hse06_gap_ev": 0.755, "hse06_gap_without_tail_states_ev": 1.198, "relaxation": {"converged": true, "steps": 26, "energy_change_ev": -3.909, "largest_force_left_ev_per_angstrom": 0.073}, "structure_from_the_learned_potential": {"cubic_cell_side_angstrom": 14.244, "positions_angstrom": {"As": [[11.312, 10.899, 4.628], [10.898, 0.519, 4.803], [2.706, 11.93, 9.412], [4.268, 6.681, 9.706], [0.121, 0.756, 13.896], [13.155, 7.126, 3.042], [3.43, 13.55, 0.38], [12.045, 11.792, 10.2], [3.201, 3.518, 14.05], [9.278, 5.219, 12.448], [7.637, 9.794, 4.991], [2.013, 2.858, 8.084]], "Ge": [[8.667, 12.088, 8.363], [2.522, 6.663, 11.499], [9.761, 12.727, 3.967], [3.105, 13.469, 7.479], [6.214, 1.889, 1.407]], "Te": [[5.753, 6.35, 4.494], [7.255, 3.634, 9.624], [13.572, 10.888, 1.483], [0.805, 4.868, 10.684], [1.371, 10.312, 7.841], [4.915, 8.325, 2.697], [11.383, 6.604, 8.807], [7.397, 12.424, 4.96], [6.033, 11.184, 8.633], [0.498, 8.359, 1.336], [1.443, 11.782, 3.936], [0.625, 3.253, 0.59], [2.23, 8.54, 4.638], [10.725, 4.579, 0.329], [10.431, 1.848, 14.026], [7.291, 2.756, 4.991], [12.407, 12.966, 6.157], [5.174, 0.787, 7.811], [12.403, 2.745, 7.637], [9.756, 12.97, 1.396], [12.279, 8.219, 12.409], [0.764, 13.266, 10.632], [8.636, 7.41, 9.215], [0.962, 0.661, 7.073], [3.281, 10.912, 0.814], [12.922, 9.982, 8.477], [3.835, 12.229, 5.293], [13.773, 8.279, 5.349], [5.501, 13.713, 1.979], [12.102, 3.571, 3.493], [6.971, 7.87, 0.798], [12.989, 0.104, 1.877], [6.922, 11.408, 13.058], [7.466, 5.46, 7.552], [3.332, 6.142, 13.934], [7.609, 14.087, 10.0], [9.728, 10.501, 10.291], [9.518, 7.785, 12.943], [6.954, 4.938, 13.715], [8.893, 13.277, 12.314], [5.869, 9.108, 6.869], [11.232, 13.864, 8.721], [4.538, 13.693, 12.215], [0.516, 3.875, 4.254], [9.859, 9.656, 6.44], [4.016, 2.954, 6.383], [10.931, 8.473, 2.448], [8.236, 10.545, 1.144], [12.065, 10.857, 13.338], [11.029, 4.018, 9.679], [13.527, 5.131, 12.97], [9.122, 6.601, 3.47], [3.934, 9.882, 12.542], [4.597, 4.113, 10.28], [3.214, 6.03, 5.623], [8.552, 2.37, 2.553], [6.563, 2.217, 13.075], [4.265, 3.426, 2.23], [0.245, 4.638, 6.983], [10.792, 5.264, 5.279], [2.474, 1.136, 11.299], [1.151, 0.246, 3.24], [12.428, 1.16, 12.165], [1.353, 8.974, 11.827], [9.139, 1.363, 6.594], [6.134, 7.935, 10.983]]}}, "structure_relaxed_by_dft": {"cubic_cell_side_angstrom": 14.244, "positions_angstrom": {"As": [[11.037, 10.49, 4.62], [11.026, 0.011, 5.051], [2.568, 11.652, 9.422], [4.646, 6.503, 9.531], [0.284, 0.85, 14.244], [12.949, 7.151, 2.829], [3.558, 13.776, 0.537], [11.095, 12.31, 10.939], [3.928, 3.32, 13.516], [9.683, 5.588, 11.971], [7.148, 9.775, 4.946], [2.034, 2.773, 7.707]], "Ge": [[8.421, 12.506, 8.244], [2.924, 6.566, 11.313], [9.614, 12.521, 4.084], [2.731, 13.383, 7.623], [6.212, 2.003, 1.561]], "Te": [[5.781, 6.538, 4.715], [7.518, 3.372, 9.198], [13.62, 10.9, 1.739], [1.222, 4.732, 10.535], [1.103, 9.924, 8.105], [4.606, 8.192, 2.785], [11.796, 6.468, 8.986], [7.197, 12.398, 5.11], [5.983, 11.374, 8.727], [0.541, 8.444, 1.448], [0.751, 11.735, 4.626], [0.771, 3.505, 0.324], [2.14, 8.221, 5.116], [10.651, 4.781, 0.138], [10.541, 2.106, 13.713], [7.168, 2.589, 5.221], [12.108, 12.414, 7.019], [4.968, 0.522, 7.625], [11.873, 2.938, 6.847], [9.58, 13.307, 1.646], [12.599, 8.599, 12.414], [0.77, 12.701, 11.025], [9.054, 7.11, 9.313], [0.596, 0.633, 7.459], [3.064, 11.225, 1.193], [12.661, 10.278, 8.996], [3.35, 12.268, 5.343], [13.689, 7.811, 5.297], [5.759, 13.721, 1.948], [11.92, 3.319, 3.409], [6.707, 8.116, 0.966], [13.02, 0.342, 2.096], [7.109, 11.352, 12.989], [7.93, 5.412, 7.415], [3.837, 5.947, 13.713], [7.53, 0.052, 10.272], [9.548, 10.591, 9.844], [9.829, 8.074, 12.726], [7.089, 5.688, 12.648], [8.966, 13.461, 12.469], [5.74, 9.118, 7.063], [11.512, 14.191, 9.092], [4.549, 13.633, 12.367], [0.341, 4.031, 3.75], [9.428, 9.243, 6.168], [3.912, 2.5, 5.831], [10.984, 8.983, 2.284], [8.026, 10.733, 1.302], [12.385, 11.131, 13.357], [11.653, 3.749, 9.477], [13.597, 4.854, 12.611], [9.092, 6.903, 2.84], [4.129, 9.575, 13.485], [4.827, 3.912, 9.935], [3.277, 5.633, 5.776], [8.14, 3.265, 2.764], [6.575, 2.677, 13.292], [3.927, 3.243, 1.939], [0.392, 4.552, 6.581], [10.634, 5.456, 4.734], [2.324, 0.707, 11.304], [1.195, 14.233, 3.441], [12.759, 1.153, 12.317], [2.041, 9.024, 11.557], [9.464, 1.215, 6.677], [6.318, 7.94, 11.008]]}}, "run_times": ["a learned potential's quench at 0.5 K/ps in LAMMPS, 4 melts to a run, 4 runs (400 atoms): 4,090 to 6,691 s each on 4 vCPUs (AMD EPYC, Intel Xeon).", "a learned potential's quench of 6 small cells in LAMMPS (83 atoms): 323 s on 4 vCPUs (AMD EPYC).", "r²SCAN-D3 relaxation, 6 runs (77 to 83 atoms): 162 to 486 s each on 16 vCPUs (AMD EPYC, Intel Xeon).", "r²SCAN-D3 single point, 6 runs (77 to 83 atoms): 9 to 21 s each on 16 vCPUs (AMD EPYC, Intel Xeon).", "HSE06 single point, 6 runs (77 to 83 atoms): 25 to 51 s each on 16 vCPUs (AMD EPYC)."]}